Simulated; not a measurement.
{"material": "P2₁ HfZrO₄(10-2) [ferroelectric hafnia (210)] on Pnna BiTaO₄(010)", "family": "junctions of semiconductors and insulators", "design": {"substrate": "BiTaO4", "film": "HfZrO4 P2_1", "fit": 1}, "method": "One abrupt interface between two stoichiometric slabs in vacuum, at 0 K, with the film strained to the substrate. Indices are on the axes of each space group's standard setting. Each crystal was relaxed beforehand in r²SCAN+rVV10 in VASP. The learned potential PET-MAD ranked its faces and endings, and with D3 chose the arrangement, and but for magnetic metals and some other magnets set the film's thinning and inner displacements and each slab's far face, which DFT holds as they are. r²SCAN+rVV10 in our DFT code (PAW, 480 eV, dipole correction) relaxed up to 6 Å on each side of the interface, and the same atoms of each slab alone, for up to three pairs of endings. The values are those of the pair with the highest work of separation less the cost of its two cuts, which is the potential's less what the bare slabs gain in DFT. Band edges are those of the unstrained bulk crystals in HSE06, plus any spin–orbit shift from r²SCAN in VASP, lined up by the atoms' potentials in each slab's middle, and followed to the interface along any field there.", "check_against_measurements": {"summary": "The valence offsets were compared with published measurements on 103 pairs, whatever face was measured, and the conduction offsets on 40, many of them derived from measured gaps. They were 0.91 and 0.93 eV off (root mean square). Half of the valence offsets were within 0.38 eV, but 19 missed by over 1 eV, and the worst by 3.9 eV. Sorted afterwards, those with a face that is said to be made neutral by a partly filled plane, or with a warning of a field, did no better than predicting no change, and those with a gap of over 6 eV were about 1.2 eV off. The work and the dipole are unchecked. About a fifth of the library was added after this comparison: most of its magnets, ordered alloys and semimetals, every crystal of over 24 atoms, and those with Pr, Nd or a noble gas.", "properties": {"valence offset": {"bar": "missed, with a mean error in a change of 0.92 eV, against a bar of 0.35 and 1.76 for predicting no change", "least_change_taken_as_resolved": "0.95 eV"}, "conduction offset": {"bar": "missed, with a mean error in a change of 0.70 eV, against a bar of 0.35 and 1.42 for predicting no change", "least_change_taken_as_resolved": "0.95 eV"}}}, "warnings": ["HfZrO₄ is a small ordered cell, which stands for a crystal whose mixed atoms are usually disordered. Its gap and band edges may differ from a random one's by a few tenths of an eV.", "Nothing tests how far the two crystals would react in time, or whether this interface could be grown. Other faces, endings or oxygen contents can give very different values."], "caution": "Some of these results are doubtful; see the notes after them.", "substrate": {"formula": "BiTaO4", "space_group": "Pnna", "lattice_lengths_A": [5.634, 11.756, 4.963], "face": "(010)", "cells_in_the_ending": 1, "outer_planes_before_relaxing": "Bi, O₂ at 1.1 Å, O₂ at 2.3 Å, Ta₂ at 2.9 Å (the cut goes through a plane of Bi₂, and leaves it partly filled, with Bi)", "on_the_relaxed_bare_face": "each element's outermost atom lies at a depth of 0.0 Å for Bi, 0.4 Å for O and 2.2 Å for Ta", "hse06_gap_eV": 4.21, "r2scan_rvv10_gap_without_spin_orbit_coupling_eV": 3.47, "spin_orbit_coupling_included": true, "bare_ionisation_energy_eV": 5.96, "bare_electron_affinity_eV": 1.75}, "film": {"formula": "HfZrO4", "space_group": "P2_1", "lattice_lengths_A": [5.039, 5.06, 5.247], "face": "(10-2)", "cells_in_the_ending": 1, "outer_planes_before_relaxing": "HfO, ZrO at 0.3 Å, O₃ at 0.7 Å, O₂ at 1.1 Å", "on_the_relaxed_bare_face": "each element's outermost atom lies at a depth of 0.0 Å for O, 0.7 Å for Zr and 0.9 Å for Hf", "note": "The lattice lengths are the unstrained crystal's, and the bare levels the strained film's.", "hse06_gap_eV": 5.72, "r2scan_rvv10_gap_without_spin_orbit_coupling_eV": 4.6, "spin_orbit_coupling_included": true, "bare_ionisation_energy_eV": 7.58, "bare_electron_affinity_eV": 1.86}, "fit": "1 cell of HfZrO₄(10-2) on 2 of BiTaO₄(010), with [010] along [001], in 55.9 Å² and 192 atoms; the film is strained by −0.8% and −1.9% in the plane and +1.2% along its normal", "values": {"valence_offset_eV": -0.27, "conduction_offset_eV": 1.23, "work_of_separation_J_per_m2": 1.42, "shortest_distance_across_A": 2.05, "interface_dipole_eV": 1.34, "alignment": "straddling (type I), with the lower conduction edge in BiTaO₄ and the higher valence edge in BiTaO₄"}, "standard_errors": {}, "definitions": {"valence_offset_eV": "The film's valence edge less the substrate's.", "conduction_offset_eV": "The film's conduction edge less the substrate's.", "work_of_separation_J_per_m2": "The energy to part the interface into two relaxed slabs, with the film still strained.", "shortest_distance_across_A": "The shortest distance between an atom of the substrate and one of the film.", "interface_dipole_eV": "How far joining raises the film's levels against the substrate's, from where a common vacuum level puts them."}, "search": ["the learned potential PET-MAD, with D3's dispersion, relaxed 32 placings, and has a work of separation of 1.48 J/m² for this one", "BiTaO₄ ends, before relaxing and in one cell of its face, in Bi, O₂ at 1.1 Å, O₂ at 2.3 Å, Ta₂ at 2.9 Å (the cut goes through a plane of Bi₂, and leaves it partly filled, with Bi)", "HfZrO₄ ends, before relaxing and in one cell of its face, in HfO, ZrO at 0.3 Å, O₃ at 0.7 Å, O₂ at 1.1 Å", "HfZrO₄'s indices are on its ordered cell's axes, and its (10-2) is the (210) face of its parent ferroelectric hafnia", "HfZrO₄ is chiral, and the search may have laid it in either hand"], "other_endings": [], "bonding": "shortest distance across 2.05 Å (Zr–O, the film's atom first); contacts within 1.17 times their covalent radii and 0.7 Å of both atoms' shortest: Zr–O 1.8 per nm² at 2.05 Å, Hf–O 3.6 per nm² at 2.13–2.38 Å, O–Bi 7.2 per nm² at 2.24–2.50 Å", "structure": {"cell_A": [[4.963, 0.0, 0.0], [0.0, 11.268, 0.0], [0.0, 0.0, 56.0]], "symbols": "Bi O O O O Ta Ta O O O O Bi Bi O O O O Ta Ta O O O O Bi Bi O O O O Ta Ta O O O O Bi Bi O O O O Ta Ta O O O O Bi Bi O O O O Ta Ta O O O O Bi Bi O O O O Ta Ta O O O O Bi Bi O O O O Ta Ta O O O O Bi Bi O O O O Ta Ta O O O O Bi Hf O Zr O O O O O O Zr O Hf Hf O Zr O O O O O O Zr O Hf Hf O Zr O O O O O O Zr O Hf Hf O Zr O O O O O O Zr O Hf Hf O Zr O O O O O O Zr O Hf Hf O Zr O O O O O O Zr O Hf Hf O Zr O O O O O O Zr O Hf Hf O Zr O O O O O O Zr O Hf", "substrate_atoms": 96, "positions_from_the_learned_potential_A": [[3.58, 4.12, 7.12], [0.3, 5.0, 7.85], [4.35, 2.3, 7.7], [2.44, 0.7, 8.95], [2.58, 3.68, 8.93], [3.71, 1.94, 9.51], [1.13, 4.87, 9.59], [4.94, 0.69, 10.27], [0.06, 3.45, 10.22], [2.02, 5.13, 11.37], [2.87, 2.34, 11.27], [3.6, 4.23, 12.47], [1.36, 1.41, 12.47], [2.92, 0.49, 13.61], [2.04, 3.31, 13.61], [4.93, 4.84, 14.76], [0.04, 2.02, 14.76], [1.24, 3.58, 15.41], [3.72, 0.76, 15.41], [2.52, 4.84, 16.05], [2.45, 2.02, 16.05], [4.52, 0.49, 17.2], [0.44, 3.31, 17.2], [3.84, 4.23, 18.35], [1.12, 1.41, 18.35], [0.44, 5.14, 19.49], [4.52, 2.33, 19.49], [2.45, 0.79, 20.64], [2.52, 3.61, 20.64], [3.72, 2.05, 21.29], [1.24, 4.87, 21.29], [0.04, 0.79, 21.93], [4.93, 3.61, 21.93], [2.04, 5.14, 23.08], [2.92, 2.33, 23.08], [3.6, 4.23, 24.23], [1.36, 1.41, 24.23], [3.02, 0.57, 25.3], [1.99, 3.36, 25.39], [4.69, 4.55, 26.69], [0.33, 1.71, 26.77], [1.27, 3.56, 27.24], [3.81, 0.61, 27.12], [2.2, 5.11, 27.75], [2.73, 2.1, 27.67], [4.26, 0.06, 28.97], [0.86, 3.2, 29.12], [1.43, 0.8, 29.2], [3.58, 9.75, 7.12], [0.3, 10.63, 7.85], [4.35, 7.93, 7.7], [2.44, 6.33, 8.95], [2.58, 9.31, 8.93], [3.71, 7.57, 9.51], [1.13, 10.5, 9.59], [4.94, 6.33, 10.27], [0.06, 9.09, 10.22], [2.02, 10.76, 11.37], [2.87, 7.98, 11.27], [3.6, 9.86, 12.47], [1.36, 7.04, 12.47], [2.92, 6.13, 13.61], [2.04, 8.94, 13.61], [4.93, 10.47, 14.76], [0.04, 7.66, 14.76], [1.24, 9.22, 15.41], [3.72, 6.4, 15.41], [2.52, 10.47, 16.05], [2.45, 7.66, 16.05], [4.52, 6.13, 17.2], [0.44, 8.94, 17.2], [3.84, 9.86, 18.35], [1.12, 7.04, 18.35], [0.44, 10.78, 19.49], [4.52, 7.96, 19.49], [2.45, 6.43, 20.64], [2.52, 9.24, 20.64], [3.72, 7.69, 21.29], [1.24, 10.5, 21.29], [0.04, 6.43, 21.93], [4.93, 9.24, 21.93], [2.04, 10.78, 23.08], [2.92, 7.96, 23.08], [3.6, 9.86, 24.23], [1.36, 7.04, 24.23], [2.99, 6.16, 25.35], [1.93, 9.01, 25.31], [4.65, 10.17, 26.46], [0.24, 7.37, 26.6], [1.14, 9.08, 27.14], [3.77, 6.27, 27.25], [2.13, 10.67, 27.61], [2.65, 7.85, 27.69], [4.34, 6.15, 29.09], [0.33, 8.91, 28.96], [1.42, 6.9, 29.58], [1.07, 8.88, 48.0], [4.87, 7.55, 48.83], [4.12, 3.33, 48.2], [0.15, 1.78, 48.88], [0.37, 4.91, 48.03], [2.87, 5.05, 47.86], [4.87, 10.49, 47.86], [2.4, 10.54, 47.76], [2.39, 2.6, 47.45], [1.23, 0.88, 47.41], [2.46, 7.78, 47.09], [4.12, 6.51, 47.29], [1.61, 4.39, 46.41], [4.88, 3.02, 46.35], [3.78, 10.22, 46.14], [0.0, 8.38, 46.3], [0.15, 0.53, 45.69], [2.64, 0.64, 45.49], [0.32, 5.86, 45.59], [2.82, 5.93, 45.39], [2.16, 9.47, 45.06], [1.57, 7.55, 45.02], [2.25, 3.29, 44.77], [3.94, 2.1, 44.74], [1.44, 11.12, 43.96], [4.62, 10.0, 44.02], [4.0, 5.67, 43.69], [4.68, 3.78, 43.67], [0.27, 7.37, 43.35], [2.74, 7.46, 43.2], [0.26, 1.39, 43.19], [2.75, 1.47, 43.04], [2.16, 5.06, 42.76], [1.51, 3.16, 42.71], [2.18, 10.06, 42.42], [3.99, 8.95, 42.42], [1.51, 6.73, 41.62], [4.66, 5.62, 41.62], [3.99, 1.26, 41.33], [4.65, 10.62, 41.28], [0.27, 2.94, 41.0], [2.74, 3.03, 40.84], [0.26, 8.22, 40.84], [2.75, 8.31, 40.68], [2.16, 0.63, 40.4], [1.51, 9.99, 40.35], [2.18, 5.63, 40.06], [3.99, 4.52, 40.06], [1.51, 2.3, 39.26], [4.66, 1.19, 39.26], [3.99, 8.09, 38.97], [4.65, 6.18, 38.93], [0.27, 9.78, 38.64], [2.74, 9.86, 38.48], [0.26, 3.79, 38.48], [2.75, 3.87, 38.33], [2.16, 7.47, 38.04], [1.51, 5.56, 38.0], [2.18, 1.19, 37.7], [3.99, 0.09, 37.7], [1.51, 9.13, 36.91], [4.66, 8.02, 36.91], [3.99, 3.66, 36.62], [4.65, 1.75, 36.57], [0.27, 5.34, 36.28], [2.74, 5.43, 36.13], [0.26, 10.62, 36.12], [2.75, 10.7, 35.98], [2.15, 3.05, 35.73], [1.51, 1.14, 35.66], [2.17, 8.04, 35.33], [3.97, 6.94, 35.34], [1.47, 4.71, 34.57], [4.68, 3.56, 34.55], [3.99, 10.47, 34.29], [4.66, 8.58, 34.17], [0.28, 0.84, 33.96], [2.77, 1.02, 33.85], [0.23, 6.19, 33.76], [2.72, 6.33, 33.57], [2.2, 9.87, 33.36], [1.48, 7.99, 33.17], [2.22, 3.64, 33.06], [3.97, 2.48, 32.96], [1.56, 0.3, 32.3], [4.73, 10.37, 32.1], [3.89, 6.09, 31.92], [4.65, 4.2, 31.83], [0.28, 7.59, 31.45], [2.83, 7.95, 31.35], [0.29, 1.73, 31.57], [2.7, 1.84, 31.3], [2.25, 5.31, 30.93], [1.44, 3.46, 31.07], [2.21, 10.47, 30.65], [3.99, 9.47, 30.54]], "relaxed_positions_A": [[3.58, 4.12, 7.12], [0.3, 5.0, 7.85], [4.35, 2.3, 7.7], [2.44, 0.7, 8.95], [2.58, 3.68, 8.93], [3.71, 1.94, 9.51], [1.13, 4.87, 9.59], [4.94, 0.69, 10.27], [0.06, 3.45, 10.22], [2.02, 5.13, 11.37], [2.87, 2.34, 11.27], [3.6, 4.23, 12.47], [1.36, 1.41, 12.47], [2.92, 0.49, 13.61], [2.04, 3.31, 13.61], [4.93, 4.84, 14.76], [0.04, 2.02, 14.76], [1.24, 3.58, 15.41], [3.72, 0.76, 15.41], [2.52, 4.84, 16.05], [2.45, 2.02, 16.05], [4.52, 0.49, 17.2], [0.44, 3.31, 17.2], [3.84, 4.23, 18.35], [1.12, 1.41, 18.35], [0.44, 5.14, 19.49], [4.52, 2.33, 19.49], [2.45, 0.79, 20.64], [2.52, 3.61, 20.64], [3.72, 2.05, 21.29], [1.24, 4.87, 21.29], [0.04, 0.79, 21.93], [4.93, 3.61, 21.93], [2.04, 5.14, 23.08], [2.92, 2.33, 23.08], [3.6, 4.23, 24.23], [1.36, 1.41, 24.23], [3.03, 0.57, 25.3], [1.98, 3.36, 25.38], [4.69, 4.54, 26.69], [0.32, 1.69, 26.8], [1.28, 3.54, 27.25], [3.79, 0.59, 27.12], [2.21, 5.1, 27.74], [2.73, 2.1, 27.67], [4.24, 0.03, 28.99], [0.85, 3.22, 29.12], [1.4, 0.78, 29.2], [3.58, 9.75, 7.12], [0.3, 10.63, 7.85], [4.35, 7.93, 7.7], [2.44, 6.33, 8.95], [2.58, 9.31, 8.93], [3.71, 7.57, 9.51], [1.13, 10.5, 9.59], [4.94, 6.33, 10.27], [0.06, 9.09, 10.22], [2.02, 10.76, 11.37], [2.87, 7.98, 11.27], [3.6, 9.86, 12.47], [1.36, 7.04, 12.47], [2.92, 6.13, 13.61], [2.04, 8.94, 13.61], [4.93, 10.47, 14.76], [0.04, 7.66, 14.76], [1.24, 9.22, 15.41], [3.72, 6.4, 15.41], [2.52, 10.47, 16.05], [2.45, 7.66, 16.05], [4.52, 6.13, 17.2], [0.44, 8.94, 17.2], [3.84, 9.86, 18.35], [1.12, 7.04, 18.35], [0.44, 10.78, 19.49], [4.52, 7.96, 19.49], [2.45, 6.43, 20.64], [2.52, 9.24, 20.64], [3.72, 7.69, 21.29], [1.24, 10.5, 21.29], [0.04, 6.43, 21.93], [4.93, 9.24, 21.93], [2.04, 10.78, 23.08], [2.92, 7.96, 23.08], [3.6, 9.86, 24.23], [1.36, 7.04, 24.23], [3.0, 6.16, 25.36], [1.93, 9.01, 25.31], [4.64, 10.15, 26.46], [0.24, 7.36, 26.6], [1.15, 9.06, 27.13], [3.77, 6.25, 27.26], [2.12, 10.66, 27.61], [2.66, 7.85, 27.68], [4.34, 6.15, 29.11], [0.33, 8.91, 28.96], [1.42, 6.91, 29.6], [1.07, 8.88, 48.01], [4.88, 7.55, 48.83], [4.13, 3.33, 48.21], [0.15, 1.78, 48.88], [0.37, 4.91, 48.03], [2.87, 5.05, 47.86], [4.88, 10.48, 47.86], [2.4, 10.54, 47.77], [2.4, 2.59, 47.45], [1.23, 0.88, 47.41], [2.46, 7.78, 47.09], [4.12, 6.5, 47.29], [1.61, 4.38, 46.41], [4.89, 3.01, 46.36], [3.78, 10.22, 46.14], [0.01, 8.37, 46.3], [0.15, 0.53, 45.69], [2.64, 0.64, 45.49], [0.32, 5.86, 45.59], [2.82, 5.93, 45.39], [2.16, 9.47, 45.06], [1.58, 7.54, 45.03], [2.25, 3.29, 44.78], [3.94, 2.09, 44.74], [1.44, 11.11, 43.97], [4.62, 10.0, 44.02], [4.0, 5.67, 43.69], [4.68, 3.77, 43.67], [0.27, 7.37, 43.36], [2.74, 7.46, 43.2], [0.26, 1.38, 43.2], [2.75, 1.47, 43.04], [2.17, 5.06, 42.76], [1.51, 3.16, 42.71], [2.18, 10.06, 42.42], [3.99, 8.95, 42.42], [1.51, 6.73, 41.62], [4.66, 5.62, 41.62], [3.99, 1.25, 41.33], [4.65, 10.61, 41.29], [0.27, 2.94, 41.0], [2.74, 3.02, 40.84], [0.26, 8.22, 40.84], [2.75, 8.31, 40.68], [2.17, 0.63, 40.4], [1.51, 9.99, 40.36], [2.18, 5.62, 40.06], [3.99, 4.52, 40.06], [1.51, 2.29, 39.27], [4.66, 1.19, 39.27], [3.99, 8.09, 38.97], [4.65, 6.18, 38.93], [0.27, 9.77, 38.64], [2.74, 9.86, 38.49], [0.26, 3.79, 38.48], [2.75, 3.87, 38.33], [2.17, 7.46, 38.05], [1.51, 5.56, 38.0], [2.18, 1.19, 37.71], [3.99, 0.08, 37.71], [1.51, 9.13, 36.91], [4.66, 8.02, 36.91], [3.99, 3.66, 36.62], [4.65, 1.75, 36.57], [0.27, 5.34, 36.29], [2.74, 5.43, 36.13], [0.26, 10.62, 36.13], [2.75, 10.7, 35.98], [2.15, 3.05, 35.73], [1.51, 1.14, 35.67], [2.17, 8.03, 35.33], [3.98, 6.94, 35.34], [1.48, 4.71, 34.57], [4.67, 3.57, 34.55], [3.99, 10.47, 34.3], [4.65, 8.58, 34.16], [0.28, 0.84, 33.97], [2.78, 1.02, 33.86], [0.24, 6.19, 33.77], [2.72, 6.32, 33.57], [2.18, 9.88, 33.37], [1.48, 7.99, 33.18], [2.22, 3.64, 33.06], [3.97, 2.48, 32.97], [1.57, 0.31, 32.3], [4.71, 10.37, 32.1], [3.9, 6.08, 31.91], [4.65, 4.2, 31.83], [0.29, 7.59, 31.46], [2.83, 7.97, 31.37], [0.29, 1.73, 31.58], [2.71, 1.84, 31.31], [2.24, 5.32, 30.95], [1.45, 3.46, 31.06], [2.18, 10.47, 30.65], [3.98, 9.49, 30.52]], "largest_force_eV_per_A": 0.042}, "notes_on_the_results": {"warnings": ["BiTaO₄'s bare levels, and so the dipole, are those of its partly filled plane, and may be far from a real surface's. So may the line-up, where the crystals hardly bond."]}, "run_times": ["structure search with the learned potential PET-MAD and D3 (192 atoms): 441 s on 16 vCPUs (AMD EPYC).", "r²SCAN+rVV10 potentials and edges of a bulk crystal in our DFT code, 2 runs (12 to 24 atoms): 6 to 9 s each on 16 vCPUs (AMD EPYC).", "HSE06 band edges of a bulk crystal in our DFT code (24 atoms): 16 s on 60 vCPUs (AMD EPYC).", "HSE06 band edges of a bulk crystal in our DFT code (12 atoms): 15 s on 16 vCPUs (Intel Xeon).", "r²SCAN+rVV10 relaxation of a slab in our DFT code, 3 runs (96 to 192 atoms): 106 to 550 s each on 16 vCPUs (Intel Xeon).", "r²SCAN+rVV10 single point of a slab in our DFT code, 3 runs (96 to 192 atoms): 114 to 322 s each on 16 vCPUs (Intel Xeon)."]}